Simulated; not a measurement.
{"material": "amorphous Al₅₄Mg₂₈Ti₁₀Si₈ oxide", "family": "silicate, aluminate and oxynitride glasses", "design": {"Al": 54, "Mg": 28, "Sr": 0, "La": 0, "Y": 0, "Sc": 0, "Ta": 0, "Ti": 10, "nitrogen": 0}, "nominal_atomic_percent": {"Al": 22.04, "Mg": 11.43, "Ti": 4.08, "Si": 3.27, "O": 59.18}, "method": "One small cell of this glass, which a learned potential quenched from the melt. r²SCAN in the DFT code relaxed the atoms without spin, in a cell whose volume the potential had set, and HSE06 was run on the result. A gap lies between a cell's highest filled and lowest empty levels at Γ, so tail and defect states count. The formation energy is from the elements' crystals and O₂ and N₂ molecules, with no correction. The quench is many orders of magnitude faster than any real melt's, and the glass has no hydrogen or pores, so a deposited film may be denser or lighter. This composition may crystallise or unmix when it is really melted.", "check_against_measurements": "None of these values has been checked against measurements.", "atoms_in_the_cell": {"Al": 18, "Mg": 9, "O": 48, "Si": 3, "Ti": 3}, "shows_crystalline_order": false, "formation_energy_ev_per_atom": -3.07, "r2scan_gap_ev": 3.715, "hse06_gap_ev": 5.085, "relaxation": {"converged": true, "steps": 8, "energy_change_ev": -0.076, "largest_force_left_ev_per_angstrom": 0.016}, "structure_from_the_learned_potential": {"cubic_cell_side_angstrom": 9.894, "positions_angstrom": {"Al": [[2.935, 5.304, 2.502], [4.955, 7.196, 3.818], [0.708, 3.47, 2.4], [9.639, 9.207, 3.548], [8.149, 3.928, 0.487], [2.332, 2.816, 4.895], [3.214, 5.549, 5.861], [8.143, 9.321, 1.119], [5.602, 5.512, 0.973], [1.334, 8.804, 1.08], [0.742, 5.689, 0.358], [4.439, 2.642, 3.214], [9.606, 2.18, 5.122], [2.83, 1.69, 0.348], [7.587, 6.916, 3.386], [4.22, 9.648, 1.887], [4.169, 0.097, 5.107], [1.966, 7.756, 4.348]], "Mg": [[5.898, 1.996, 0.496], [9.891, 1.774, 0.219], [2.021, 0.28, 6.929], [1.836, 7.007, 8.119], [6.686, 4.451, 4.789], [9.723, 5.434, 5.532], [5.389, 6.058, 7.373], [7.636, 1.982, 3.03], [7.974, 6.431, 8.582]], "O": [[8.384, 8.316, 2.619], [8.897, 5.473, 0.166], [6.122, 7.884, 7.265], [6.024, 2.54, 7.374], [7.751, 8.313, 9.628], [3.581, 1.629, 4.408], [2.751, 9.816, 0.811], [0.889, 8.76, 7.542], [4.875, 5.798, 5.154], [8.279, 5.561, 4.193], [1.617, 2.414, 1.383], [7.114, 4.984, 7.151], [9.162, 0.936, 3.92], [0.143, 8.247, 4.994], [1.228, 5.112, 1.957], [1.206, 1.761, 5.984], [3.241, 6.836, 3.325], [2.721, 3.86, 6.319], [3.961, 5.116, 1.173], [7.981, 2.774, 5.49], [2.779, 8.92, 5.401], [8.984, 3.102, 1.801], [4.189, 2.162, 9.187], [1.563, 1.895, 8.762], [5.125, 8.589, 0.861], [7.22, 0.862, 1.451], [4.372, 1.567, 1.781], [3.468, 6.332, 7.397], [1.267, 8.605, 2.855], [5.982, 6.383, 9.338], [9.759, 3.856, 6.831], [6.451, 3.954, 0.739], [6.065, 3.077, 3.528], [5.872, 0.119, 5.608], [0.707, 3.309, 4.138], [8.464, 2.808, 9.017], [1.325, 7.321, 0.148], [1.426, 4.873, 8.82], [3.18, 3.886, 3.558], [5.853, 0.337, 8.711], [1.683, 6.179, 5.227], [9.808, 9.825, 0.848], [4.562, 9.029, 3.495], [6.642, 7.742, 4.684], [9.314, 6.737, 7.094], [3.856, 0.838, 6.92], [8.227, 9.147, 6.486], [6.087, 6.429, 2.531]], "Si": [[4.954, 1.447, 7.904], [6.717, 8.737, 6.006], [9.59, 8.252, 6.587]], "Ti": [[5.991, 8.397, 9.22], [7.728, 3.298, 7.287], [1.413, 3.434, 7.681]]}}, "structure_relaxed_by_dft": {"cubic_cell_side_angstrom": 9.894, "positions_angstrom": {"Al": [[2.941, 5.306, 2.506], [4.962, 7.201, 3.819], [0.708, 3.477, 2.405], [9.653, 9.205, 3.542], [8.157, 3.948, 0.481], [2.324, 2.805, 4.899], [3.211, 5.555, 5.869], [8.135, 9.338, 1.132], [5.594, 5.519, 0.972], [1.337, 8.825, 1.078], [0.74, 5.71, 0.374], [4.436, 2.634, 3.218], [9.611, 2.146, 5.089], [2.835, 1.715, 0.346], [7.587, 6.924, 3.4], [4.234, 9.659, 1.881], [4.164, 0.092, 5.111], [1.974, 7.745, 4.353]], "Mg": [[5.891, 2.029, 0.48], [9.891, 1.779, 0.215], [2.009, 0.253, 6.899], [1.834, 7.002, 8.123], [6.655, 4.479, 4.77], [9.724, 5.413, 5.53], [5.378, 6.04, 7.382], [7.628, 1.994, 2.993], [7.959, 6.442, 8.537]], "O": [[8.395, 8.31, 2.62], [8.896, 5.497, 0.146], [6.206, 7.824, 7.282], [6.045, 2.498, 7.398], [7.758, 8.327, 9.64], [3.571, 1.617, 4.392], [2.763, 9.819, 0.787], [0.874, 8.75, 7.537], [4.886, 5.785, 5.176], [8.273, 5.563, 4.2], [1.614, 2.411, 1.393], [7.113, 4.944, 7.153], [9.146, 0.935, 3.872], [0.162, 8.256, 4.989], [1.226, 5.125, 1.972], [1.197, 1.707, 5.932], [3.256, 6.83, 3.336], [2.717, 3.86, 6.314], [3.956, 5.119, 1.171], [8.015, 2.781, 5.497], [2.805, 8.885, 5.419], [8.987, 3.119, 1.793], [4.195, 2.189, 9.175], [1.553, 1.914, 8.763], [5.152, 8.573, 0.886], [7.204, 0.879, 1.429], [4.364, 1.584, 1.765], [3.474, 6.348, 7.396], [1.288, 8.61, 2.853], [5.982, 6.385, 9.339], [9.774, 3.853, 6.893], [6.461, 3.973, 0.742], [6.062, 3.072, 3.536], [5.85, 0.09, 5.657], [0.698, 3.328, 4.147], [8.45, 2.807, 9.028], [1.323, 7.336, 0.154], [1.448, 4.893, 8.851], [3.18, 3.883, 3.556], [5.773, 0.283, 8.697], [1.677, 6.172, 5.232], [9.804, 9.837, 0.87], [4.572, 9.043, 3.495], [6.635, 7.741, 4.688], [9.286, 6.74, 7.063], [3.817, 0.874, 6.902], [8.24, 9.171, 6.455], [6.091, 6.416, 2.545]], "Si": [[4.928, 1.432, 7.901], [6.722, 8.722, 6.023], [9.583, 8.25, 6.573]], "Ti": [[5.999, 8.38, 9.241], [7.726, 3.27, 7.291], [1.433, 3.468, 7.71]]}}, "run_times": ["a learned potential's quench at 7 K/ps in LAMMPS, 4 melts to a run, 4 runs (399 to 400 atoms): 3,070 to 3,106 s each on 4 vCPUs (AMD EPYC).", "a learned potential's quench of 6 small cells in LAMMPS (81 atoms): 233 s on 4 vCPUs (AMD EPYC).", "r²SCAN relaxation, 6 runs (81 to 83 atoms): 24 to 71 s each on 16 vCPUs (AMD EPYC, Intel Xeon).", "r²SCAN single point, 6 runs (81 to 83 atoms): 6 to 14 s each on 16 vCPUs (AMD EPYC, Intel Xeon).", "HSE06 single point, 6 runs (81 to 83 atoms): 12 to 31 s each on 16 vCPUs (AMD EPYC, Intel Xeon)."]}